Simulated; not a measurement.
{"formula": "Rb2Ge2O3", "space_group": "I2_13", "property": "band gap", "method": {"name": "HSE06, without phonons or spin–orbit coupling, but for the values that name the coupling", "program": "dft", "known_error": "In our tests on 31 oxides and halides of Zn, Cd, Ga, In, Ge, Sn or Sb, HSE06's gap was nearly always narrower than the measured one, by 0.55 eV on average."}, "notes": ["HSE06's band edges were sought on its k-mesh, at points where the ground state's bands lie at or near their edges, and where its own levels pointed to a narrower gap. So a place that symmetry doesn't fix is usually taken from those bands, and is only rough.", "Coordinates of k are in the reciprocal axes of the conventional cell."], "caution": "The crystal's structure or ground state is in some doubt; see the notes after the results.", "structure": {"cell": {"a": 8.284}, "sites": [["Rb", "8a", -0.0109, -0.0109, -0.0109], ["Ge", "8a", 0.224, 0.224, 0.224], ["O", "12b", 0.2386, 0, 0.25]], "relaxed_in": "r²SCAN", "starting_structure": "a guess, made by putting other elements into a known structure and scaling its cell"}, "values": {"band_gap_eV": 2.55, "gap_type": "indirect, but nearly direct", "valence_top_at": "H", "conduction_bottom_at": "near k = (0.89, 0, 0)", "least_direct_gap_eV": 2.57, "least_direct_gap_at": "near k = (0.97, 0.01, 0)", "band_gap_with_spin_orbit_eV": 2.52}, "ground_state": {"method": "r²SCAN", "program": "dft", "energy_above_hull_meV_per_atom": 54, "band_gap_eV": 2.05, "magnetic_order": "none"}, "notes_on_the_results": {"notes": ["At their nearest, the two edges' k-points lie 0.08 Å⁻¹ apart.", "The gap with spin–orbit coupling is HSE06's, less the 0.03 eV that the coupling takes from the gap in r²SCAN on this structure.", "The remaining notes are on the crystal's structure and ground state.", "Learned potentials relaxed some other structures of this formula and put them higher, and DFT didn't calculate them, so one may still be lower."]}, "run_times": {"this_property": ["HSE06 single point with band energies (14 atoms, 32 k-points, bands at 2 k-points): 28 s on 16 vCPUs (Intel Xeon).", "r²SCAN+SOC single point with band energies (14 atoms, 32 k-points, with a search for the band edges over many further k-points): 30 s on 16 vCPUs (Intel Xeon).", "Together these used 15 vCPU-minutes.", "Of these, the runs added for a study of the band edges with spin–orbit coupling (methods run: r²SCAN+SOC) used 8.0 vCPU-minutes.", "A calculation may also rest on runs that weren't added for it."]}}